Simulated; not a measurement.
{"formula": "Y5Al2As", "space_group": "I4/mcm", "property": "Bader charges", "method": {"name": "r²SCAN, with Bader's analysis of an all-electron density by linearised augmented plane waves (LAPW), on the structure that was relaxed by PAW", "program": "The DFT code, after a first analysis in the DFT code", "known_error": "LAPW is used since a first analysis by PAW showed a very flat density between the atoms. There a small change of the density can create, remove or multiply the electrons outside the atoms, and the DFT code warns that even a small error or strain can change an atom's charge by over 1 e. We give no figure for LAPW's own error, and these values are for one functional, one volume and one k-mesh, and for its default basis. A larger basis can still change or remove a faint maximum."}, "notes": ["Sites are numbered by element in the order of the structure's list, and are given only where an element's atoms differ by 0.05 e or more.", "A Bader charge is not an oxidation state: in a salt it's usually smaller, and in an alloy it also counts how the atoms share the space.", "Our own script averages the atoms' charges, and gives any maximum of the density on a bond between two like atoms of a non-metal or metalloid to those atoms.", "Electrons between the atoms, as in an electride, count as an atom's unless the density has a maximum there."], "values": {"mean_charges_e": {"Y": 1.27, "Al": -2.11, "As": -2.05}, "charges_of_unlike_sites_e": {"Y1": 1.44, "Y2": 1.23}, "mean_basin_volumes_Å3": {"Y": 19.7, "Al": 34.4, "As": 36.6}, "electrons_outside_the_atoms_per_formula_unit": 0.09}, "structure": {"cell": {"a": 8.092, "c": 12.505}, "sites": [["Y", "4c", 0, 0, 0], ["Y", "16l", 0.1621, 0.6621, 0.149], ["Al", "8h", 0.3678, 0.8678, 0], ["As", "4a", 0, 0, 0.25]], "relaxed_in": "r²SCAN", "starting_structure": "a guess, made by putting other elements into a known structure and scaling its cell"}, "ground_state": {"method": "r²SCAN", "program": "dft", "energy_above_hull_meV_per_atom": 90, "magnetic_order": "none"}, "notes_on_the_results": {"notes": ["The density has maxima away from the nuclei, whose 0.09 electrons per formula unit belong to no atom.", "Those maxima are faint: on the way to a nearby nucleus the density falls by at most 0.41%. The charges of a formula unit's atoms add up to the electrons outside the atoms, and so depend on them too.", "No other run in this record confirms LAPW's figures.", "The LAPW run was spin-polarised, and its cell of 16 atoms ended with an absolute magnetisation of 0.48 μB, for the first analysis's 0.41. So small a magnetisation isn't counted as magnetic order. Its warning lost_moment compares with the moments that it began with."]}, "run_times": {"this_property": ["r²SCAN single point with Bader charges (16 atoms, 6×6×6 k-mesh, spin-polarised): 51 s on 16 vCPUs (AMD EPYC).", "r²SCAN all-electron LAPW single point with Bader charges (16 atoms, 6×6×6 k-mesh, spin-polarised): 10 min on 4 vCPUs (Intel Xeon).", "Together these used 54 vCPU-minutes."]}}